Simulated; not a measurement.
{"series": "Single impacts of He on bare W(100), along the normal, aimed at point 9 of an evenly scattered sequence", "what_changes": "the impact's energy", "about": "These values are gathered from the members' own records, and the series may have further members that aren't given here. A pair of members is compared in the methods that have both. The methods disagree on it if two put it in opposite orders, each by more than any stated margin, and it's otherwise too close to tell if one is within that margin. Signs are counted likewise. A percentage is null where the mean size is within the margin. Agreement between methods doesn't show that they're right.", "quantities": [{"quantity": "the share of its energy that the projectile takes away, in %", "methods_and_checks": ["Each value is from one trajectory of a neutral atom into a slab at rest, by Born–Oppenheimer dynamics in VASP in the functional that is named. In r²SCAN this method passed our check against measured scattering and trapping of noble gases on Pt and W, which doesn't test damage or sputtering. The periodic cells are small, which can change what leaves and the damage. Such cells were tested against much larger ones with Ar, on a learned potential. Where either cell lost an atom off its top, both lost as many in about 70%. The counts of broken bonds differed by 28% of their mean. Bonds are judged by distance."], "members": [{"member": "8 eV", "note": "In r²SCAN: The He is reflected, and keeps 6.89 eV (86.2% of its energy). Nothing else leaves within 124 fs. No bond is left broken or new.", "r²SCAN": 86.2}, {"member": "15 eV", "note": "In r²SCAN: The He hasn't left by the end, when it's 1.1 Å beneath the host's top, with 0.4 eV of kinetic energy. Once relaxed it lies 4.6 Å above the host's top, 4.86 Å from the nearest W. Nothing leaves within 621 fs. Once relaxed, atoms of the slab that have moved by over 1 Å: 3 W (the deepest began 1.5 Å beneath the host's top), of which 2 took a like atom's place. The furthest move is 2.93 Å. Bonds between its remaining atoms that are broken: 14 W–W. New ones: 10 W–W (2.54 to 3.19 Å). Its own record lists a doubt."}, {"member": "25 eV", "note": "In r²SCAN: The He is reflected, and keeps 20.98 eV (83.9% of its energy). Nothing else leaves within 136 fs. No bond is left broken or new.", "r²SCAN": 83.9}]}, {"quantity": "the projectile's greatest depth beneath the host's highest atom, in Å", "methods_and_checks": ["Each value is from one trajectory of a neutral atom into a slab at rest, by Born–Oppenheimer dynamics in VASP in the functional that is named. In r²SCAN this method passed our check against measured scattering and trapping of noble gases on Pt and W, which doesn't test damage or sputtering."], "members": [{"member": "8 eV", "r²SCAN": 0.24}, {"member": "15 eV", "note": "Its own record lists a doubt.", "r²SCAN": 3.18}, {"member": "25 eV", "r²SCAN": 2.07}]}, {"quantity": "the greatest kinetic energy of any of the slab's atoms, in eV", "methods_and_checks": ["Each value is from one trajectory of a neutral atom into a slab at rest, by Born–Oppenheimer dynamics in VASP in the functional that is named. In r²SCAN this method passed our check against measured scattering and trapping of noble gases on Pt and W, which doesn't test damage or sputtering."], "members": [{"member": "8 eV", "r²SCAN": 0.39}, {"member": "15 eV", "note": "Its own record lists a doubt.", "r²SCAN": 2.03}, {"member": "25 eV", "r²SCAN": 1.55}]}, {"quantity": "the potential energy at the step with the greatest force on the projectile, in eV", "methods_and_checks": ["Single points in VASP on structures from one r²SCAN trajectory for each member, counted from the slab at rest and the projectile far away. All the methods share those structures, and what an impact leaves is partly chance, so their agreement doesn't make a jump between members a trend. No such energy has been checked against a measurement."], "members": [{"member": "8 eV", "r²SCAN": 6.56, "r²SCAN+rVV10": 6.5, "PBEsol": 6.19, "RPBE": 7.01}, {"member": "15 eV", "note": "Its own record lists a doubt.", "r²SCAN": 11.16, "r²SCAN+rVV10": 10.93, "PBEsol": 10.41, "RPBE": 11.39}, {"member": "25 eV", "r²SCAN": 20.1, "r²SCAN+rVV10": 20.06, "PBEsol": 19.56, "RPBE": 20.64}], "agreement": {"margin": 0.2, "all methods": {"on_each_member's_sign": {"agree": 3, "disagree": 0}, "on_each_pair's_order": {"agree": 3, "disagree": 0}}, "r²SCAN+rVV10 against r²SCAN": {"on_each_member's_sign": {"agree": 3, "disagree": 0}, "on_each_pair's_order": {"agree": 3, "disagree": 0}, "mean_difference": -0.11, "mean_absolute_difference_as_percent_of_the_mean_size": 0.9, "mean_absolute_difference_in_changes_between_members_as_percent_of_their_mean_size": 1.4}, "PBEsol against r²SCAN": {"on_each_member's_sign": {"agree": 3, "disagree": 0}, "on_each_pair's_order": {"agree": 3, "disagree": 0}, "mean_difference": -0.553, "mean_absolute_difference_as_percent_of_the_mean_size": 4.4, "mean_absolute_difference_in_changes_between_members_as_percent_of_their_mean_size": 2.8}, "RPBE against r²SCAN": {"on_each_member's_sign": {"agree": 3, "disagree": 0}, "on_each_pair's_order": {"agree": 3, "disagree": 0}, "mean_difference": 0.407, "mean_absolute_difference_as_percent_of_the_mean_size": 3.2, "mean_absolute_difference_in_changes_between_members_as_percent_of_their_mean_size": 2.3}}}]}